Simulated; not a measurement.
{"material": "I4/mmm TiAl₃(001) on Fm-3m NaBr(100)", "family": "metals on semiconductors and insulators", "design": {"substrate": "NaBr", "film": "TiAl3", "fit": 1}, "method": "One abrupt interface between two stoichiometric slabs in vacuum, at 0 K, with the film strained to the substrate. Indices are on the axes of each space group's standard setting. Each crystal was relaxed beforehand in r²SCAN+rVV10 in VASP. The learned potential PET-MAD ranked its faces and endings, and with D3 chose the arrangement, and but for magnetic metals and some other magnets set the film's thinning and inner displacements and each slab's far face, which DFT holds as they are. r²SCAN+rVV10 in our DFT code (PAW, 480 eV, dipole correction) relaxed up to 6 Å on each side of the interface, and the same atoms of each slab alone, for up to three pairs of endings. The values are those of the pair with the highest work of separation less the cost of its two cuts, which is the potential's less what the bare slabs gain in DFT. Band edges are those of the unstrained bulk crystals in HSE06, plus any spin–orbit shift from r²SCAN in VASP, lined up by the atoms' potentials in each slab's middle, and followed to the interface along any field there.", "check_against_measurements": {"summary": "The barriers were compared with published measurements on 249 pairs, whatever face was measured and with a pair's two barriers related by its measured gap, and were 0.45 eV off for electrons and 0.53 for holes (root mean square), with the largest misses on wide gaps. Their differences between two substrates under one metal beat predicting none, though for electrons only narrowly without the gaps of over 5 eV, but those between two metals on one substrate didn't: they were 0.44 eV off against 0.38, though 70% of those measured at 0.2 eV or more had the right sign. The works were compared with those of 62 pairs, mostly from liquid drops on ceramics or glass and then raised by 28% (the median by which the solid metals' calculated surface energies exceed their liquids' measured surface tensions), and were 0.76 J/m² too high on average, most of all on nitrides, SiC and diamond, and their differences were worse than predicting none (1.04 against 0.54 J/m²). The dipole is unchecked. Where two metals' barriers were calculated to differ by 0.65 eV or more, the measured difference was typically a third of that, so a ranking of metals is the calculation's, and may not hold in real contacts. The 25 electron barriers that were calculated at 0.6 eV or less, with 1.5 eV or more for holes, were 0.5 eV too low on average. About a fifth of the library was added after this comparison: most of its magnets, ordered alloys and semimetals, every crystal of over 24 atoms, and those with Pr, Nd or a noble gas. Eleven electron barriers with those metals, seven of them Cr's, were then 0.77 eV off, or 0.43 without Cr on BN, which was 2.2 eV too low. Three more were stopped unfinished.", "properties": {"electron barrier": {"bar": "missed, with an error in a change of substrate of 0.63 eV, against a bar of 0.40 and 1.31 for predicting no change", "least_change_taken_as_resolved": "0.65 eV"}, "hole barrier": {"bar": "missed, with an error in a change of substrate of 0.80 eV, against a bar of 0.40 and 1.71 for predicting no change", "least_change_taken_as_resolved": "0.8 eV"}}, "failed": {"a barrier's change between two metals on one substrate": "an error of 0.44 eV, against a bar of 0.40 and 0.38 for predicting no change", "work of separation": "an error in a change of 1.04 J/m², against a bar of 0.45 and 0.54 for predicting no change"}}, "known_limit": "Against measurements of liquid metals on crystals with a gap, this method's works of separation did worse than predicting no change. They are those of ideal, clean faces, and can be many times the measured ones, above all on diamond, SiC and nitrides. Our DFT code often warns that a k-mesh, which is shifted off Γ, lacks the crystal's symmetry. For 107 bulk crystals with that warning, the HSE06 gaps were within 0.1 eV of VASP's. Its effect on the slabs is untested.", "warnings": ["Nothing tests how far the two crystals would react in time, or whether this interface could be grown. Other faces, endings or oxygen contents can give very different values."], "substrate": {"formula": "NaBr", "space_group": "Fm-3m", "lattice_lengths_A": [5.89, 5.89, 5.89], "face": "(100)", "cells_in_the_ending": 1, "outer_planes_before_relaxing": "NaBr, NaBr at 2.9 Å", "on_the_relaxed_bare_face": "each element's outermost atom lies at a depth of 0.0 Å for Br and 0.1 Å for Na", "hse06_gap_eV": 5.34, "r2scan_rvv10_gap_without_spin_orbit_coupling_eV": 5.01, "spin_orbit_coupling_included": true, "bare_ionisation_energy_eV": 6.87, "bare_electron_affinity_eV": 1.54}, "film": {"formula": "TiAl3", "space_group": "I4/mmm", "lattice_lengths_A": [3.816, 3.816, 8.548], "face": "(001)", "cells_in_the_ending": 1, "outer_planes_before_relaxing": "TiAl, Al₂ at 2.1 Å", "on_the_relaxed_bare_face": "each element's outermost atom lies at a depth of 0.0 Å for Al and 0.1 Å for Ti", "note": "The lattice lengths are the unstrained crystal's, and the bare levels the strained film's.", "bare_work_function_eV": 4.46}, "fit": "5 cells of TiAl₃(001) on 4 of NaBr(100), with [2-10] along [011], in 69.4 Å² and 116 atoms; the film is strained by −2.4% and −2.4% in the plane and +0.9% along its normal", "values": {"electron_barrier_eV": 1.87, "hole_barrier_eV": 3.47, "work_of_separation_J_per_m2": 0.36, "shortest_distance_across_A": 3.22, "interface_dipole_eV": 1.05}, "standard_errors": {}, "definitions": {"electron_barrier_eV": "The substrate's conduction edge less the Fermi level.", "hole_barrier_eV": "The Fermi level less the substrate's valence edge.", "work_of_separation_J_per_m2": "The energy to part the interface into two relaxed slabs, with the film still strained.", "shortest_distance_across_A": "The shortest distance between an atom of the substrate and one of the film.", "interface_dipole_eV": "How far joining raises the film's levels against the substrate's, from where a common vacuum level puts them."}, "search": ["the learned potential PET-MAD, with D3's dispersion, relaxed 32 placings of 2 pairs of endings, and has a work of separation of 0.54 J/m² for this one", "NaBr ends, before relaxing and in one cell of its face, in NaBr, NaBr at 2.9 Å", "TiAl₃ ends, before relaxing and in one cell of its face, in TiAl, Al₂ at 2.1 Å"], "other_endings": ["in the same DFT with TiAl₃ ending in Al₂, TiAl at 2.1 Å, which ranks 0.14 J/m² behind: electron barrier 2.22 eV, hole barrier 3.11 eV, dipole +0.41 eV and work of separation 0.24 J/m², with a bare work function of 4.17 eV for TiAl₃ and Al–Br nearest across (its joined cell's furthest atom, of Br, moved 0.17 Å)"], "bonding": "shortest distance across 3.22 Å (Ti–Br, the film's atom first); contacts within 1.17 times their covalent radii and 0.7 Å of both atoms' shortest: Ti–Br 4.3 per nm² at 3.22–3.27 Å, Al–Na 1.4 per nm² at 3.23 Å, Ti–Na 7.2 per nm² at 3.30–3.59 Å", "structure": {"cell_A": [[8.33, 0.0, 0.0], [0.0, 8.33, 0.0], [0.0, 0.0, 44.8]], "symbols": "Na Br Na Br Na Br Na Br Na Br Na Br Na Br Na Br Na Br Na Br Na Br Na Br Na Br Na Br Na Br Na Br Na Br Na Br Na Br Na Br Na Br Na Br Na Br Na Br Na Br Na Br Na Br Na Br Al Al Ti Al Al Al Ti Al Al Al Ti Al Al Al Ti Al Al Al Ti Al Al Al Ti Al Al Al Ti Al Al Al Ti Al Al Al Ti Al Al Al Ti Al Al Al Ti Al Al Al Ti Al Al Al Ti Al Al Al Ti Al Al Al Ti Al", "substrate_atoms": 56, "positions_from_the_learned_potential_A": [[0.0, 8.33, 6.82], [2.08, 2.08, 6.69], [2.09, 2.08, 9.68], [8.33, 8.33, 9.72], [0.0, 0.0, 12.65], [2.08, 2.08, 12.65], [2.08, 2.08, 15.6], [0.0, 0.0, 15.6], [0.0, 0.0, 18.54], [2.08, 2.08, 18.54], [2.09, 2.06, 21.42], [0.01, 8.33, 21.53], [0.05, 8.29, 24.41], [1.99, 1.9, 24.54], [0.0, 4.16, 6.82], [2.08, 6.24, 6.69], [2.09, 6.25, 9.68], [8.33, 4.16, 9.72], [0.0, 4.16, 12.65], [2.08, 6.25, 12.65], [2.08, 6.25, 15.6], [0.0, 4.16, 15.6], [0.0, 4.16, 18.54], [2.08, 6.25, 18.54], [2.11, 6.24, 21.42], [0.0, 4.16, 21.52], [8.33, 4.12, 24.3], [2.26, 6.13, 24.52], [4.17, 8.33, 6.82], [6.25, 2.08, 6.69], [6.26, 2.08, 9.68], [4.16, 8.33, 9.72], [4.16, 0.0, 12.65], [6.25, 2.08, 12.65], [6.25, 2.08, 15.6], [4.16, 0.0, 15.6], [4.16, 0.0, 18.54], [6.25, 2.08, 18.54], [6.23, 2.07, 21.42], [4.17, 8.33, 21.52], [4.17, 8.31, 24.39], [6.08, 2.18, 24.53], [4.17, 4.16, 6.82], [6.25, 6.24, 6.69], [6.26, 6.25, 9.68], [4.16, 4.16, 9.72], [4.16, 4.16, 12.65], [6.25, 6.25, 12.65], [6.25, 6.25, 15.6], [4.16, 4.16, 15.6], [4.16, 4.16, 18.54], [6.25, 6.25, 18.54], [6.25, 6.26, 21.42], [4.17, 4.16, 21.53], [4.18, 4.17, 24.41], [6.36, 6.42, 24.52], [1.68, 5.03, 38.11], [7.51, 5.86, 38.11], [0.01, 4.19, 36.02], [0.85, 6.69, 35.98], [7.51, 5.86, 33.86], [1.68, 5.03, 33.86], [0.85, 6.7, 31.72], [0.01, 4.19, 31.72], [1.68, 5.05, 29.58], [7.49, 5.86, 29.58], [1.74, 0.95, 27.35], [0.8, 6.78, 27.53], [3.34, 1.7, 38.11], [0.84, 2.53, 38.11], [1.68, 0.86, 36.02], [2.51, 3.36, 35.98], [0.85, 2.53, 33.86], [3.34, 1.69, 33.86], [2.52, 3.36, 31.72], [1.68, 0.87, 31.72], [3.36, 1.7, 29.56], [0.87, 2.53, 29.58], [3.25, 5.91, 27.35], [2.59, 3.41, 27.53], [6.67, 3.36, 38.11], [4.18, 4.2, 38.11], [5.01, 2.53, 36.02], [5.84, 5.03, 35.98], [4.18, 4.19, 33.86], [6.68, 3.36, 33.86], [5.84, 5.02, 31.72], [5.02, 2.52, 31.72], [6.68, 3.34, 29.58], [4.18, 4.2, 29.59], [6.62, 7.44, 27.35], [5.76, 4.97, 27.52], [0.01, 0.03, 38.11], [5.84, 0.86, 38.11], [6.68, 7.53, 36.02], [7.51, 1.69, 35.98], [5.84, 0.86, 33.86], [0.01, 0.03, 33.86], [7.51, 1.69, 31.72], [6.67, 7.52, 31.72], [0.01, 0.03, 29.59], [5.85, 0.85, 29.56], [0.01, 4.2, 27.58], [7.56, 1.62, 27.52], [5.01, 6.7, 38.11], [2.51, 7.53, 38.11], [3.35, 5.86, 36.02], [4.18, 0.03, 35.98], [2.51, 7.52, 33.86], [5.01, 6.69, 33.86], [4.18, 0.03, 31.73], [3.34, 5.87, 31.72], [5.0, 6.69, 29.56], [2.51, 7.54, 29.56], [5.1, 2.47, 27.35], [4.18, 0.03, 27.55]], "relaxed_positions_A": [[0.0, 8.33, 6.82], [2.08, 2.08, 6.69], [2.09, 2.08, 9.68], [8.33, 8.33, 9.72], [0.0, 0.0, 12.65], [2.08, 2.08, 12.65], [2.08, 2.08, 15.6], [0.0, 0.0, 15.6], [0.0, 0.0, 18.54], [2.08, 2.08, 18.54], [2.09, 2.06, 21.48], [0.0, 8.33, 21.47], [0.0, 8.31, 24.43], [2.03, 1.91, 24.42], [0.0, 4.16, 6.82], [2.08, 6.24, 6.69], [2.09, 6.25, 9.68], [8.33, 4.16, 9.72], [0.0, 4.16, 12.65], [2.08, 6.25, 12.65], [2.08, 6.25, 15.6], [0.0, 4.16, 15.6], [0.0, 4.16, 18.54], [2.08, 6.25, 18.54], [2.1, 6.24, 21.47], [0.0, 4.16, 21.49], [8.32, 4.14, 24.39], [2.23, 6.18, 24.4], [4.17, 8.33, 6.82], [6.25, 2.08, 6.69], [6.26, 2.08, 9.68], [4.16, 8.33, 9.72], [4.16, 0.0, 12.65], [6.25, 2.08, 12.65], [6.25, 2.08, 15.6], [4.16, 0.0, 15.6], [4.16, 0.0, 18.54], [6.25, 2.08, 18.54], [6.23, 2.07, 21.47], [4.16, 8.32, 21.44], [4.17, 8.31, 24.37], [6.08, 2.13, 24.39], [4.17, 4.16, 6.82], [6.25, 6.24, 6.69], [6.26, 6.25, 9.68], [4.16, 4.16, 9.72], [4.16, 4.16, 12.65], [6.25, 6.25, 12.65], [6.25, 6.25, 15.6], [4.16, 4.16, 15.6], [4.16, 4.16, 18.54], [6.25, 6.25, 18.54], [6.25, 6.26, 21.47], [4.16, 4.16, 21.47], [4.17, 4.17, 24.43], [6.31, 6.39, 24.37], [1.67, 5.04, 38.22], [7.5, 5.87, 38.22], [0.01, 4.2, 36.14], [0.84, 6.7, 36.09], [7.51, 5.87, 33.97], [1.67, 5.03, 33.97], [0.84, 6.71, 31.84], [0.01, 4.2, 31.81], [1.68, 5.04, 29.68], [7.5, 5.87, 29.68], [1.69, 0.92, 27.46], [0.8, 6.73, 27.48], [3.34, 1.7, 38.22], [0.84, 2.54, 38.22], [1.68, 0.87, 36.14], [2.51, 3.37, 36.09], [0.84, 2.53, 33.97], [3.34, 1.7, 33.97], [2.52, 3.37, 31.84], [1.68, 0.87, 31.8], [3.35, 1.71, 29.65], [0.85, 2.53, 29.68], [3.29, 5.88, 27.47], [2.54, 3.41, 27.48], [6.67, 3.37, 38.22], [4.17, 4.2, 38.22], [5.01, 2.53, 36.14], [5.84, 5.03, 36.09], [4.17, 4.2, 33.97], [6.67, 3.37, 33.97], [5.83, 5.03, 31.84], [5.01, 2.53, 31.8], [6.67, 3.36, 29.68], [4.17, 4.2, 29.65], [6.66, 7.49, 27.48], [5.81, 4.99, 27.46], [0.01, 0.04, 38.22], [5.84, 0.87, 38.22], [6.67, 7.53, 36.14], [7.5, 1.7, 36.09], [5.84, 0.87, 33.97], [0.01, 0.04, 33.97], [7.5, 1.69, 31.84], [6.67, 7.53, 31.8], [0.01, 0.04, 29.65], [5.85, 0.86, 29.65], [0.01, 4.21, 27.7], [7.55, 1.68, 27.47], [5.0, 6.7, 38.22], [2.5, 7.54, 38.22], [3.34, 5.87, 36.14], [4.17, 0.04, 36.09], [2.51, 7.53, 33.97], [5.01, 6.7, 33.97], [4.17, 0.04, 31.84], [3.34, 5.87, 31.8], [5.0, 6.69, 29.65], [2.5, 7.54, 29.65], [5.06, 2.52, 27.47], [4.17, 0.03, 27.6]], "largest_force_eV_per_A": 0.029}, "run_times": ["structure search with the learned potential PET-MAD and D3 (116 atoms): 140 s on 16 vCPUs (Intel Xeon).", "r²SCAN+rVV10 potentials and edges of a bulk crystal in our DFT code (2 atoms): 4 s on 16 vCPUs (AMD EPYC).", "HSE06 band edges of a bulk crystal in our DFT code (2 atoms): 5 s on 16 vCPUs (AMD EPYC).", "r²SCAN+rVV10 relaxation of a slab in our DFT code, 5 runs (56 to 116 atoms): 18 to 220 s each on 16 vCPUs (AMD EPYC, Intel Xeon).", "r²SCAN+rVV10 single point of a slab in our DFT code, 5 runs (56 to 116 atoms): 54 to 201 s each on 16 vCPUs (Intel Xeon)."]}